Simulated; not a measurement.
{"property": "local vibrational modes of a defect", "host": "α-quartz SiO₂", "formula": "SiO2", "defect": "an interstitial Li", "symbol": "Li_i", "charge": "+1", "space_group_of_the_host": "P3_221", "series": ["Local modes of an interstitial atom in α-quartz SiO₂", "Local modes of Li_i in α-quartz SiO₂, by charge", "Local modes of Li_i(+1) across hosts"], "method": "Every value is calculated by DFT, and not measured, in the plane-wave PAW program VASP 6.6.1, and is in the meta-GGA r²SCAN unless it's under another method's name. The cell has 72 sites, on the lattice of r²SCAN in our DFT code, with one mean-value k-point, a cutoff of 500 eV and the PAW files Li_sv_GW, O_GW_new and Si. Its charge has a uniform background, and its forces no correction for that. Each run began with a rough one in PBEsol, from neutral atoms, whose mismatch in charge can set off a BRMIX warning there. The form and spin that it starts from were the lowest at this charge in HSE06, in a search of many sites, shapes and spins in our DFT code, on an earlier build, in which this charge is stable for some Fermi levels. That leaves out states whose carrier spreads into the host's bands. Such a search misses a lower form in about 4% of cases. r²SCAN relaxed that start, and moved the light atom (Li#1) by ±0.02 Å along three axes. The other force constants began as the perfect supercell's in r²SCAN, with guessed springs for new bonds. Those that a local mode needs were then calculated, by further moves along it, until at least 95% of it lay along calculated moves. That analysis is by our own code. To compare methods, the screened hybrid HSE06 and the GGAs PBEsol and RPBE were each set to relax the defect in that cell, and to move it there along the highest of those modes, up to three (only the highest of a degenerate set), allowing for a small change in their shape. All keep that one lattice. Each method's own would change its values. There is no dispersion term, spin–orbit coupling, temperature or zero-point expansion of the lattice.", "lab_check": "For modes of heavier atoms, r²SCAN passed a check against 45 measured lines in semiconductors, with none in an oxide. It found no mode for one. Its harmonic values of the rest were 2.0% off on average and 9% at worst, and its changes between defects in one host were 8% off, with the right sign in 269 of the 270 that were over 3%. HSE06 was about 2% off, and PBEsol and RPBE 3 to 4% too low. Over both H and heavier atoms, 45 isotope shifts were 4.6% off. Most of the measured lines were read in abstracts, reviews and tables, and no mode in a gap of the host's bands was among them.", "known_error": "In 95 defects in oxides, nitrides and other crystals with wide gaps, a cell of about twice this size changed local modes by 0.5% on average and 2.6% at most, but for one that relaxed otherwise. A 2×2×2 k-mesh changed those of about 120 defects by 0.2% on average and 3% at most. Harder PAW files at 950 eV changed 115 defects' modes by 0.5% on average and 7% at most. Moving every atom changed three defects' by at most 0.2%. A mode near a band's edge can count as local in one cell and not in another, and one can be missed if it's weakly localised, above all in a gap, or if it lies mostly on a displaced neighbour. Under 1,000 cm⁻¹ HSE06's values, which come from its forces, are now and then rough. ", "definitions": "A local mode here lies outside the perfect crystal's phonon bands (over 1% above their top, or in a gap and 2.5% clear of them), and has at least 30% of its kinetic energy on the light atoms and their neighbours. The defect's other atoms may have modes of their own, which are given apart, and only where they were calculated and lie over 2% above the bands. The point group is that of the atoms within about 3 Å of the defect, to 0.05 Å. Modes that it makes degenerate are given as one, at their mean, since the cell's shape and its k-points can split them, and can lower the point group too. Wavenumbers are harmonic unless they're called anharmonic, and are for each element's commonest isotope. Whether a mode shows in infrared absorption or Raman scattering isn't calculated. A light atom's force constants and own wavenumbers are with every other atom held, along its three principal axes, and aren't lines of a spectrum. Its quartiles are those of the wavenumbers among which its kinetic energy along that axis is shared once all atoms move. Inside the host's bands these are rough, since they rest mostly on the perfect crystal's force constants, and are no sharp lines. A small v is a vacancy.", "structure_in_r²SCAN": {"shape": "One Li lies between the sites, with 4 O at 1.94 to 1.97 Å and 2 Si at 2.55 to 2.59 Å.", "point_group": "C2", "atoms_Å": {"Li#1": "0.000 0.000 0.000", "O#2": "1.491 1.074 0.638", "O#3": "1.487 -1.084 -0.635", "O#4": "-1.520 0.636 -1.074", "O#5": "-1.517 -0.647 1.075", "Si#6": "2.549 -0.007 0.001", "Si#7": "-2.587 -0.007 0.001"}, "largest_force_left_eV/Å": 0.007}, "electrons_in_r²SCAN": {"net_spin_μB": 0, "least_gap_within_one_spin_at_the_k_point_eV": 7.08, "energies_of_other_net_spins_above_it_unrelaxed_eV": {"2 μB": 7.09}}, "top_of_the_host's_phonon_bands_in_r²SCAN": "1226 cm⁻¹, from the force constants of a perfect cell of 144 sites. Those lack the long-range field of the longest longitudinal optical waves, which may lie higher, or in a gap. Without that field a gap among the optical bands can also close, and a mode in it then isn't listed.", "local_modes": [{"r²SCAN_wavenumber_cm⁻¹": 987, "degeneracy": 1, "lies": "in the gap between the host's phonon bands, from 861 to 1062 cm⁻¹", "motion": "It's mostly a motion of other atoms, with under a tenth of its kinetic energy on Li#1.", "shares_of_its_kinetic_energy": {"O#4": 0.19, "O#5": 0.18, "O#2": 0.16, "O#3": 0.14, "Si#6": 0.06, "Si#7": 0.05}, "moves_for_a_longest_of_1": {"Li#1": "0.00 -0.13 -0.01", "O#2": "-0.36 0.67 0.52", "O#3": "0.34 0.64 0.49", "O#4": "0.49 0.67 -0.56", "O#5": "-0.48 0.65 -0.54", "Si#6": "0.01 -0.36 -0.20", "Si#7": "-0.01 -0.21 0.32"}, "changes_of_bonds_with_those_moves": {"Li#1–O#2": 0.34, "Li#1–O#3": -0.33, "Li#1–O#4": 0.18, "Li#1–O#5": -0.18}, "by_method_cm⁻¹": {"r²SCAN": 987, "HSE06": 999, "PBEsol": 964, "RPBE": 944}, "methods'_range_as_%_of_their_mean": 5.7}], "light_atoms_in_r²SCAN": [{"atom": "Li#1", "neighbours_Å": {"O#2": 1.945, "O#3": 1.947, "O#4": 1.967, "O#5": 1.968, "Si#6": 2.549, "Si#7": 2.587}, "principal_axes": [{"axis": "-1.00 0.01 -0.01", "force_constant_eV/Å²": 9.48, "own_wavenumber_cm⁻¹": 606, "quartiles_cm⁻¹": [600, 620, 620]}, {"axis": "0.01 0.99 -0.12", "force_constant_eV/Å²": 3.42, "own_wavenumber_cm⁻¹": 364, "quartiles_cm⁻¹": [340, 340, 370]}, {"axis": "0.01 -0.12 -0.99", "force_constant_eV/Å²": 2.33, "own_wavenumber_cm⁻¹": 300, "quartiles_cm⁻¹": [240, 290, 330]}]}], "bonds_by_method_Å": {"mean from Li#1 to O#2, O#3, O#4 and O#5": {"r²SCAN": 1.957, "HSE06": 1.95, "PBEsol": 1.956, "RPBE": 1.966}}, "host_crystal": {"primitive_cell_Å": ["4.9192 0.0000 0.0000", "-2.4596 4.2602 0.0000", "0.0000 0.0000 5.4160"], "supercell_matrices": {"72 sites": [[-1, -2, -1], [1, 2, -1], [2, 0, -1]]}}, "run_times": ["r²SCAN relaxation, force constants and local modes, in VASP, in the small cell (73 atoms): 1,192 s on 16 vCPUs (AMD EPYC).", "HSE06 relaxation and displacements, in VASP, in the small cell (73 atoms): 1,176 s on 16 vCPUs (AMD EPYC).", "PBEsol relaxation and displacements, in VASP, in the small cell (73 atoms): 296 s on 16 vCPUs (Intel Xeon).", "RPBE relaxation and displacements, in VASP, in the small cell (73 atoms): 427 s on 16 vCPUs (AMD EPYC).", "r²SCAN single point at another spin, in VASP, in the small cell (73 atoms): 262 s on 16 vCPUs (AMD EPYC)."]}